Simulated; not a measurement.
{"property": "nucleation of a metal on a surface: a small cluster, flat against heaped", "metal": "Sb", "atoms": 3, "substrate": "bare RuO₂(110)", "series": ["Sb clusters on bare RuO₂(110), by the number of atoms", "Clusters of 3 atoms on bare RuO₂(110), by the metal", "Clusters of 3 Sb atoms, by the substrate"], "slab": "The slab was cut from the bulk crystal, with 3 trilayers. The lowest is held at the bulk's places. Its cell has 108 atoms. This slab's lowest state is magnetic in r²SCAN+rVV10, and more weakly so in RPBE, which wasn't checked against a measurement.", "method": "Plane-wave PAW DFT, with a dipole correction, a 3×3 k-mesh and 0.15 eV of Gaussian smearing, from which the energies are extrapolated to none. PBEsol (cutoff 510 eV) chose the structures. r²SCAN+rVV10 (570 eV) and RPBE (510 eV) relaxed those again wherever they give a value, with no wider search. All are on r²SCAN+rVV10's lattice. In the DFT code each final energy had a search for lower electronic states with collinear spins, which doesn't try every magnetic order. There is no spin–orbit, zero-point or thermal term, and no vibrations were calculated. The free atom is in each method's lowest state, which needn't be the real atom's.", "search": "The learned potentials PET-MAD-S v1.6.0 and PET-OMat-S v1.0.0 (with D3) and a third one relaxed 370 random, grown and altered starts, and any that split or came within 4.3 Å of its periodic image was dropped. PBEsol at 450 eV on a 2×2 k-mesh shifted off Γ began to relax 13 of their low structures, and went on with 5, of which 3 had the full settings. A potential also chose some of the relaxations' steps, but every structure here ends on DFT's own forces (at most 0.06 eV/Å, or 0.08 in the other relaxed methods).", "definitions": "A cluster is heaped if an atom sits on top of others, or stands over 1.2 Å above one and clearly further from the slab, so an upright one counts. Any other is called flat, and can be tilted, puckered or even three-dimensional. Either may be a saddle. One under which a bond of the slab has parted counts apart, as reacted. Reactions, alloying and defects weren't searched for. But for their difference, the energies are of the lower of flat and heaped, and a positive binding is a gain.", "known_errors": "This method missed our own marks against measurements. In r²SCAN+rVV10, dimers' binding on metals had a median error of 47% (0.09 eV; always guessing the measured median gives 34%), too strong in 6 of 14, with the right sign in 10 of 11 changes over 0.1 eV. Lone atoms' binding, nearly all on metals, had a median error of 26% (0.53 eV; always guessing the measured median gives 15%), too strong in 21 of 26, with the right sign in 48 of 62 changes over 0.1 eV. Whether the flat cluster of six is the lower gave the observed wetting in 50 of 59 pairs, and wrongly said 'wets' in 9 and 'does not wet' in 0, while guessing that metals alone are wetted gets 50. No nitride, silica or passivated face was among these. A search of twice the effort from another seed, on 25 random pairs of this sort, ended over 0.1 eV lower for 8 of 129 structures and as much higher for 1 (by at most 1.2 eV, or 11% of that one's binding against free atoms). It found 6 forms that the first hadn't, and missed 3. With a denser mesh (and a metal one layer thicker) or a wider sheet, the binding per atom of 12 clusters of four against free atoms moved by at most 0.09 eV (2%). Heaped less flat moved by at most 0.11 eV (10% of its mean size), but for one case whose new search missed the lowest heap, by 2.0 eV.", "doubts": ["Some of these results are doubtful; see the notes after them."], "energies_eV": {"heaped less flat, for the whole cluster (positive if flat is lower)": {"PBEsol": 1.3, "r²SCAN+rVV10": 1.25, "RPBE": 0.7}, "binding per atom, against lone adatoms": {"PBEsol": 0.41, "r²SCAN+rVV10": 0.38, "RPBE": 0.44}, "binding of the last atom, against a lone adatom": {"PBEsol": 0.51, "r²SCAN+rVV10": 0.4, "RPBE": 0.34}, "binding per atom, against free atoms": {"PBEsol": 3.53, "r²SCAN+rVV10": 3.27, "RPBE": 2.47}}, "agreement_on_the_sign": {"heaped less flat, for the whole cluster (positive if flat is lower)": "all 3 methods agree", "binding per atom, against lone adatoms": "all 3 methods agree"}, "structures_in_PBEsol": {"surface_cell_ang": [[11.25, 0.0], [-4.16, 10.45]], "flat": {"shape": "planar", "raised_atoms": 0, "distances_between_neighbours_ang": [2.95, 3.05, 3.35], "each_atom's_nearest_in_the_slab_ang": ["O 2.03", "O 2.07", "O 2.06, O 2.09"], "heights_over_the_clean_slab's_highest_atom_but_H_ang": [1.32, 1.29, 0.92], "largest_move_of_a_slab_atom_but_H_ang": 0.24, "bader_charge_e": 2.3, "atoms'_Hirshfeld_moments_muB": [0.0, 0.0, 0.0], "moment_of_the_cell_muB": 3.1, "work_function_eV": 4.58, "binding_within_the_cluster_lifted_off_and_frozen_eV": 5.06, "binding_of_that_frozen_cluster_to_the_slab_eV": 5.53, "distance_to_its_periodic_image_ang": 8.2, "atoms_from_its_middle_ang": ["Sb -1.65 -0.09 0.14", "Sb 0.87 -1.62 0.11", "Sb 0.79 1.71 -0.26"], "nearest_slab_atoms_ang": ["O -2.61 -1.41 -1.07", "O 0.85 3.64 -0.97", "O 0.00 -3.09 -1.05", "O 1.11 1.28 -2.28", "Ru -0.95 1.10 -2.29", "Ru 1.69 -0.67 -2.33", "O 3.43 1.99 -1.16", "Ru 2.24 2.96 -2.36", "O -0.30 -0.78 -2.41", "O -2.92 1.01 -2.36", "O 2.32 -2.53 -2.37", "O -1.55 2.99 -2.27"]}, "heaped": {"shape": "planar", "raised_atoms": 1, "distances_between_neighbours_ang": [2.73, 2.73, 2.96], "each_atom's_nearest_in_the_slab_ang": ["O 2.11", "O 3.83", "O 2.11"], "heights_over_the_clean_slab's_highest_atom_but_H_ang": [1.27, 3.46, 1.27], "largest_move_of_a_slab_atom_but_H_ang": 0.21, "bader_charge_e": 1.1, "atoms'_Hirshfeld_moments_muB": [0.0, 0.0, 0.0], "moment_of_the_cell_muB": 5.0, "work_function_eV": 4.81, "binding_within_the_cluster_lifted_off_and_frozen_eV": 6.1, "binding_of_that_frozen_cluster_to_the_slab_eV": 3.2, "distance_to_its_periodic_image_ang": 9.0, "atoms_from_its_middle_ang": ["Sb 1.35 -0.64 -0.73", "Sb -0.25 -0.38 1.46", "Sb -1.10 1.02 -0.73"], "nearest_slab_atoms_ang": ["O -2.16 -0.41 -1.87", "O 0.42 -2.15 -1.87", "Ru -0.49 2.03 -3.23", "Ru 2.07 0.29 -3.23", "O 0.10 0.15 -3.34", "O -2.48 1.94 -3.25", "O 2.72 -1.58 -3.25"]}}, "lone_adatom": {"binding_against_the_free_atom_eV": {"PBEsol": 3.12, "r²SCAN+rVV10": 2.9, "RPBE": 2.03}, "in_PBEsol": {"each_atom's_nearest_in_the_slab_ang": ["O 2.01, O 2.12"], "heights_over_the_clean_slab's_highest_atom_but_H_ang": [0.89], "largest_move_of_a_slab_atom_but_H_ang": 0.28, "bader_charge_e": 1.15, "atoms'_Hirshfeld_moments_muB": [0.0], "moment_of_the_cell_muB": 3.7, "work_function_eV": 4.85}}, "free_atom's_unpaired_electrons": {"PBEsol": 3.0, "r²SCAN+rVV10": 3.0, "RPBE": 3.0}, "clean_slab_in_PBEsol": {"work_function_eV": 5.39}, "other_runs": "Those of the lone adatom, the clean slab and the other references are in this pair's record of two atoms, and each smaller cluster's in its own.", "notes_on_the_results": {"doubts": ["The clean slab is magnetic in PBEsol, r²SCAN+rVV10 and RPBE, which may be an artefact, and the energies there include whatever of that magnetism the metal quenches."]}, "run_times": ["relaxations with a learned potential, and not DFT, 4 runs (111 atoms): 1 to 15 s each on one shared H100.", "search for a cluster's structures on the learned potential PET-MAD-S v1.6.0 (111 atoms): 685 s on 8 vCPUs (AMD EPYC).", "search for a cluster's structures on the learned potential PET-OMat-S v1.0.0 (111 atoms): 523 s on 8 vCPUs (AMD EPYC).", "PBEsol points of a first look at a cluster, in the DFT code, 7 runs (111 atoms): 14 to 19 s each on one H100.", "PBEsol points of a first look at a cluster (first steps chosen on PET-MAD-S v1.6.0, corrected to them), in the DFT code, 3 runs (111 atoms): 23 to 32 s each on one H100.", "PBEsol points of a first look at a cluster (first steps chosen on PET-OMat-S v1.0.0, corrected to them), in the DFT code, 3 runs (111 atoms): 21 to 35 s each on one H100.", "PBEsol points that relax a cluster, in the DFT code, 2 runs (111 atoms): 25 to 35 s each on one H100.", "PBEsol points that relax a cluster, with the search for lower states (first steps chosen on PET-OMat-S v1.0.0, corrected to them), in the DFT code, 2 runs (111 atoms): 49 to 61 s each on one H100.", "PBEsol points that relax a cluster, with the search for lower states, in the DFT code (111 atoms): 51 s on one H100.", "r²SCAN+rVV10 points that relax a cluster, with the search for lower states (first steps chosen on PET-OMat-S v1.0.0, corrected to them), in the DFT code, 2 runs (111 atoms): 63 to 77 s each on one H100.", "RPBE points that relax a cluster, with the search for lower states (first steps chosen on PET-OMat-S v1.0.0, corrected to them), in the DFT code, 2 runs (111 atoms): 49 to 62 s each on one H100.", "PBEsol single points of a cluster lifted off its slab, with the search for lower states, in the DFT code, 2 runs (3 atoms): 8 to 9 s each on one H100."]}